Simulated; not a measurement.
{"formula": "(S8)3(PBr3)", "space_group": "R3m", "property": "orbital make-up of the electronic states", "method": {"name": "r²SCAN+rVV10, with Löwdin's projections of the states", "program": "our DFT code", "known_error": "In our tests on 61 crystals, our DFT code and VASP agreed within 0.05 eV on a centre and 1 point on a share nine times in ten, but another choice of orbitals often changes a share by 10 to 60% of itself, and typically moves a centre by 0.1 eV, or by 0.3 for an early metal's d and 0.7 for a metal's p."}, "notes": ["Our DFT code projects the states on free atoms' orbitals, made orthogonal by Löwdin's method, and our own script averages over energy, so counts and shares are approximate.", "A shell's centre is the mean energy of the middle 80% of its filled states, over all its element's atoms, and its marks are the means around their 10% and 90% points. Its count includes its share of the bonds, so a formally empty shell has one too.", "Energies are from the valence-band top, and states are counted down to −17 eV. A shell may have gaps between its marks, so its centre is a mean and needn't be a level. Weight in a distant band can pull a mark far out, and the centre too.", "The shares of the highest filled and the lowest empty state are means over any states that are degenerate with them. Those within 0.3 eV can differ, since a flatter band nearby can outweigh that state.", "The rest of the states lies in shells that aren't named, such as most elements' outer s, or in no orbital, as between the atoms.", "These states are calculated without spin–orbit coupling, which would split Br 4p.", "The remaining notes are on the crystal's structure and ground state.", "In a crystal of molecules, the gap in r²SCAN+rVV10 was typically 35 to 45% narrower than by G₀W₀ in our tests."], "structure": {"cell": {"a": 24.364, "c": 4.312}, "sites": [["P", "3a", 0, 0, 0.0344], ["S", "9b", 0.0908, 0.9092, 0.1921], ["S", "9b", 0.203, 0.797, 0.2757], ["S", "18c", 0.0368, 0.2106, 0.4315], ["S", "18c", 0.0393, 0.423, 0.9053], ["S", "18c", 0.1169, 0.3687, 0.4955], ["Br", "9b", 0.2857, 0.7143, 0.4671]], "relaxed_in": "r²SCAN+rVV10", "starting_structure": "a guess, made by putting other elements into another crystal's structure, and relaxing or resizing it with learned potentials"}, "values": {"filled_shells": {"P 3p": {"electrons_per_atom": 2.7, "centre_eV": null, "lower_mark_eV": null, "upper_mark_eV": -1.3}, "S 3p": {"electrons_per_atom": 4.1, "centre_eV": null, "lower_mark_eV": null, "upper_mark_eV": -0.7}, "Br 4p": {"electrons_per_atom": 5.2, "centre_eV": -2.68, "lower_mark_eV": -5.6, "upper_mark_eV": -1.2}}, "shares_within_0.3_eV_of_the_valence_band_top_percent": {"S 3p": 90, "the rest": 10}, "shares_within_0.3_eV_of_the_conduction_band_bottom_percent": {"S 3p": 68, "P 3p": 4, "Br 4p": 3, "the rest": 24}, "shares_of_the_highest_filled_state_percent": {"S 3p": 90, "the rest": 10}, "shares_of_the_lowest_empty_state_percent": {"S 3p": 71, "P 3p": 3, "Br 4p": 1, "the rest": 25}}, "ground_state": {"method": "r²SCAN+rVV10", "program": "our DFT code", "energy_above_hull_meV_per_atom": 8, "magnetic_order": "none"}, "notes_on_the_results": {"notes": ["Part of P 3p lies far down, among the s bands, which pull its lower mark down to −13.6 eV, and can pull its centre too, which comes out at −5.01 eV, so neither is given as a value.", "Part of S 3p lies far down, among the s bands, which pull its lower mark down to −9.2 eV, and can pull its centre too, which comes out at −3.32 eV, so neither is given as a value."]}, "run_times": {"this_property": ["Our DFT code, r²SCAN+rVV10 single point with density of states (28 atoms, 6×6×6 k-mesh, 13×13×13 k-mesh for the density of states): 6.5 min on 16 vCPUs (Intel Xeon)."]}}